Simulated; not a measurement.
{"series": "Local modes of H_i in α-quartz SiO₂, by charge", "what_changes": "the charge", "about": "These values are gathered from the members' own records, and the series may have further members that aren't given here. A pair of members is compared in the methods that have both. The methods disagree on it if two put it in opposite orders, each by more than any stated margin, and it's otherwise too close to tell if one is within that margin. Signs are counted likewise. A percentage is null where the mean size is within the margin. Agreement between methods doesn't show that they're right.", "quantities": [{"quantity": "the harmonic wavenumber of the highest local vibrational mode of the defect's light atoms and their neighbours, in cm⁻¹", "methods_and_checks": ["Plane-wave PAW DFT in VASP, by finite displacements, in cells of 64 to 224 sites. Each method relaxes the defect itself, on one fixed lattice. A mode counts as local only outside the host's phonon bands, so a defect with none may still vibrate faster than one whose mode lies in a gap between them. Another method's value is for the mode that is highest in r²SCAN, though it may not be that method's own highest. It's r²SCAN's value times their ratio, which may be from a smaller cell or fewer k-points. A small v is a vacancy. For modes of H, r²SCAN passed a check against 43 measured lines, mostly stretches, in Si, Ge, III–V and II–VI compounds and oxides. Taking the anharmonic fundamental where one is given, it was 3.3% off on average and 12% at worst, and its changes between defects in one host were 15% off, with the right sign in all 61 that were over 3%. Ten of those stretches have only a harmonic value, which was 5% too high on average. With the same anharmonic shifts, HSE06 was about 4% off (mostly too high), PBEsol 6% (mostly too low) and RPBE 3%."], "members": [{"member": "-1", "note": "In r²SCAN it lies 67% above the host's phonon bands. The light atom with the largest share is H (97%), which is nearest to Si at 1.51 Å.", "r²SCAN": 2044.0, "HSE06": 2055.0, "PBEsol": 1978.0, "RPBE": 2057.0}, {"member": "+1", "note": "In r²SCAN it lies 160% above the host's phonon bands. The light atom with the largest share is H (94%), which is nearest to O at 1.00 Å. It's sensitive to the cell's size.", "r²SCAN": 3186.0, "PBEsol": 2661.0, "RPBE": 3173.0}], "agreement": {"margin": 10.0, "all methods": {"on_each_member's_sign": {"agree": 2, "disagree": 0}, "on_each_pair's_order": {"agree": 1, "disagree": 0}}, "PBEsol against r²SCAN": {"on_each_member's_sign": {"agree": 2, "disagree": 0}, "on_each_pair's_order": {"agree": 1, "disagree": 0}, "mean_difference": -296.0, "mean_absolute_difference_as_percent_of_the_mean_size": 11.3, "mean_absolute_difference_in_changes_between_members_as_percent_of_their_mean_size": 40.2}, "RPBE against r²SCAN": {"on_each_member's_sign": {"agree": 2, "disagree": 0}, "on_each_pair's_order": {"agree": 1, "disagree": 0}, "mean_difference": 0.0, "mean_absolute_difference_as_percent_of_the_mean_size": 0.5, "mean_absolute_difference_in_changes_between_members_as_percent_of_their_mean_size": 2.3}}}]}